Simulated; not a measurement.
{"material": "Pnma MoO₃(100) on Pnma BaI₂(100)", "family": "junctions of semiconductors and insulators", "design": {"substrate": "BaI2", "film": "MoO3", "fit": 1}, "method": "One abrupt interface between two stoichiometric slabs in vacuum, at 0 K, with the film strained to the substrate. Indices are on the axes of each space group's standard setting. Each crystal was relaxed beforehand in r²SCAN+rVV10 in VASP. The learned potential PET-MAD ranked its faces and endings, and with D3 chose the arrangement, and but for magnetic metals and some other magnets set the film's thinning and inner displacements and each slab's far face, which DFT holds as they are. r²SCAN+rVV10 in our DFT code (PAW, 480 eV, dipole correction) relaxed up to 6 Å on each side of the interface, and the same atoms of each slab alone, for up to three pairs of endings. The values are those of the pair with the highest work of separation less the cost of its two cuts, which is the potential's less what the bare slabs gain in DFT. Band edges are those of the unstrained bulk crystals in HSE06, plus any spin–orbit shift from r²SCAN in VASP, lined up by the atoms' potentials in each slab's middle, and followed to the interface along any field there.", "check_against_measurements": {"summary": "The valence offsets were compared with published measurements on 103 pairs, whatever face was measured, and the conduction offsets on 40, many of them derived from measured gaps. They were 0.91 and 0.93 eV off (root mean square). Half of the valence offsets were within 0.38 eV, but 19 missed by over 1 eV, and the worst by 3.9 eV. Sorted afterwards, those with a face that is said to be made neutral by a partly filled plane, or with a warning of a field, did no better than predicting no change, and those with a gap of over 6 eV were about 1.2 eV off. The work and the dipole are unchecked. About a fifth of the library was added after this comparison: most of its magnets, ordered alloys and semimetals, every crystal of over 24 atoms, and those with Pr, Nd or a noble gas.", "properties": {"valence offset": {"bar": "missed, with a mean error in a change of 0.92 eV, against a bar of 0.35 and 1.76 for predicting no change", "least_change_taken_as_resolved": "0.95 eV"}, "conduction offset": {"bar": "missed, with a mean error in a change of 0.70 eV, against a bar of 0.35 and 1.42 for predicting no change", "least_change_taken_as_resolved": "0.95 eV"}}}, "warnings": ["Nothing tests how far the two crystals would react in time, or whether this interface could be grown. Other faces, endings or oxygen contents can give very different values."], "substrate": {"formula": "BaI2", "space_group": "Pnma", "lattice_lengths_A": [8.895, 5.285, 10.696], "face": "(100)", "cells_in_the_ending": 1, "outer_planes_before_relaxing": "I, I at 1.5 Å, Ba₂ at 2.5 Å", "on_the_relaxed_bare_face": "each element's outermost atom lies at a depth of 0.0 Å for I and 2.1 Å for Ba", "hse06_gap_eV": 3.9, "r2scan_rvv10_gap_without_spin_orbit_coupling_eV": 3.68, "spin_orbit_coupling_included": true, "bare_ionisation_energy_eV": 7.28, "bare_electron_affinity_eV": 3.39}, "film": {"formula": "MoO3", "space_group": "Pnma", "lattice_lengths_A": [13.616, 3.687, 3.901], "face": "(100)", "cells_in_the_ending": 1, "outer_planes_before_relaxing": "O, MoO at 1.8 Å, O at 2.2 Å", "on_the_relaxed_bare_face": "each element's outermost atom lies at a depth of 0.0 Å for O and 1.7 Å for Mo", "note": "The lattice lengths are the unstrained crystal's, and the bare levels the strained film's.", "hse06_gap_eV": 3.2, "r2scan_rvv10_gap_without_spin_orbit_coupling_eV": 2.25, "spin_orbit_coupling_included": true, "bare_ionisation_energy_eV": 9.45, "bare_electron_affinity_eV": 6.24}, "fit": "4 cells of MoO₃(100) on 1 of BaI₂(100), with [011] along [010], in 56.5 Å² and 126 atoms; the film is strained by +2.0% and −3.7% in the plane and +0.5% along its normal", "values": {"valence_offset_eV": -1.83, "conduction_offset_eV": -2.52, "work_of_separation_J_per_m2": 0.16, "shortest_distance_across_A": 3.21, "interface_dipole_eV": 0.33, "alignment": "staggered (type II), with the lower conduction edge in MoO₃ and the higher valence edge in BaI₂"}, "standard_errors": {"valence_offset_eV": 0.34, "conduction_offset_eV": 0.34, "interface_dipole_eV": 0.13, "shortest_distance_across_A": 0.2}, "definitions": {"valence_offset_eV": "The film's valence edge less the substrate's.", "conduction_offset_eV": "The film's conduction edge less the substrate's.", "work_of_separation_J_per_m2": "The energy to part the interface into two relaxed slabs, with the film still strained.", "shortest_distance_across_A": "The shortest distance between an atom of the substrate and one of the film.", "interface_dipole_eV": "How far joining raises the film's levels against the substrate's, from where a common vacuum level puts them.", "standard_errors": "Rough allowances for tied endings, a field in a slab, charge in r²SCAN's bands or a semimetal's gap on the k-mesh. They aren't statistical, and leave out the method's own error."}, "search": ["the learned potential PET-MAD, with D3's dispersion, relaxed 32 placings of 2 pairs of endings, and has a work of separation of 0.22 J/m² for this one", "BaI₂ ends, before relaxing and in one cell of its face, in I, I at 1.5 Å, Ba₂ at 2.5 Å", "MoO₃ ends, before relaxing and in one cell of its face, in O, MoO at 1.8 Å, O at 2.2 Å"], "other_endings": ["in the same DFT with BaI₂ ending in I, I at 1.0 Å, Ba₂ at 2.0 Å, I at 2.9 Å, which ranks 0.00 J/m² behind: valence offset −2.51 eV, conduction offset −3.21 eV, dipole +0.08 eV and work of separation 0.16 J/m², with a bare ionisation energy of 6.85 eV for BaI₂ and O–Ba nearest across (its joined cell's furthest atom, of Ba, moved 0.86 Å; less sure, for a field in a slab and next to no gap in the joined cell)", "another pair of endings ties with the first, in this ranking or in the potential's alone, so its values could have come first"], "bonding": "shortest distance across 3.21 Å (O–I, the film's atom first); contacts within 1.17 times their covalent radii and 0.7 Å of both atoms' shortest: none", "structure": {"cell_A": [[5.285, 0.0, 0.0], [0.0, 10.696, 0.0], [0.0, 0.0, 57.6]], "symbols": "I I Ba Ba I I I I Ba Ba I I I I Ba Ba I I I I Ba Ba I I I I Ba Ba I I O Mo O O O O Mo O O Mo O O O O Mo O O Mo O O O O Mo O O Mo O O O O Mo O O Mo O O O O Mo O O Mo O O O O Mo O O Mo O O O O Mo O O Mo O O O O Mo O O Mo O O O O Mo O O Mo O O O O Mo O O Mo O O O O Mo O O Mo O O O O Mo O", "substrate_atoms": 30, "positions_from_the_learned_potential_A": [[3.97, 7.32, 6.92], [1.33, 10.52, 7.82], [1.32, 7.03, 9.0], [3.97, 1.18, 9.43], [3.96, 4.56, 9.88], [3.97, 8.87, 11.11], [1.32, 1.84, 11.72], [1.32, 6.1, 12.6], [1.32, 9.42, 13.53], [3.96, 4.07, 13.56], [3.96, 0.75, 14.5], [3.96, 7.14, 15.53], [1.32, 3.55, 16.01], [1.32, 9.95, 17.05], [1.32, 6.63, 17.98], [3.96, 1.28, 18.01], [3.96, 4.6, 18.94], [3.96, 8.9, 19.98], [1.32, 1.8, 20.46], [1.32, 6.1, 21.49], [1.32, 9.42, 22.43], [3.96, 4.07, 22.46], [3.96, 0.75, 23.39], [3.97, 7.16, 24.32], [1.32, 3.62, 24.83], [1.33, 9.87, 26.06], [1.34, 6.55, 26.8], [3.97, 1.65, 26.89], [3.98, 5.02, 28.12], [1.33, 2.07, 28.79], [2.79, 0.75, 50.68], [2.85, 0.7, 49.02], [4.11, 10.17, 48.72], [4.05, 2.18, 48.52], [0.11, 8.85, 46.58], [0.07, 0.87, 46.39], [1.28, 10.3, 46.1], [1.34, 10.25, 44.43], [3.99, 10.25, 43.82], [3.93, 10.3, 42.15], [0.02, 8.83, 41.86], [0.08, 0.79, 41.65], [4.07, 10.13, 39.75], [4.14, 2.1, 39.55], [0.21, 0.6, 39.26], [0.15, 0.65, 37.58], [2.8, 0.66, 36.98], [2.84, 0.61, 35.32], [4.13, 10.11, 34.99], [4.08, 2.1, 34.77], [0.13, 8.77, 32.77], [0.12, 0.8, 32.53], [1.28, 10.18, 32.28], [1.36, 10.01, 30.61], [2.79, 6.1, 50.68], [2.85, 6.04, 49.02], [4.11, 4.82, 48.72], [4.05, 7.53, 48.52], [0.11, 3.5, 46.58], [0.07, 6.22, 46.39], [1.28, 4.95, 46.1], [1.34, 4.9, 44.43], [3.99, 4.9, 43.82], [3.93, 4.96, 42.15], [0.02, 3.48, 41.86], [0.08, 6.13, 41.65], [4.07, 4.79, 39.75], [4.14, 7.45, 39.55], [0.21, 5.95, 39.26], [0.15, 6.0, 37.58], [2.8, 6.0, 36.98], [2.84, 5.95, 35.32], [4.11, 4.75, 34.99], [4.08, 7.45, 34.82], [0.12, 3.45, 32.75], [0.08, 6.16, 32.62], [1.27, 4.87, 32.28], [1.34, 4.91, 30.61], [0.15, 3.43, 50.68], [0.21, 3.37, 49.02], [1.46, 2.14, 48.72], [1.41, 4.85, 48.52], [2.75, 0.83, 46.58], [2.72, 3.55, 46.39], [3.92, 2.28, 46.1], [3.98, 2.23, 44.43], [1.34, 2.23, 43.82], [1.29, 2.28, 42.15], [2.67, 0.81, 41.86], [2.73, 3.46, 41.65], [1.42, 2.11, 39.75], [1.49, 4.77, 39.55], [2.85, 3.27, 39.26], [2.79, 3.33, 37.58], [0.15, 3.33, 36.98], [0.2, 3.29, 35.32], [1.48, 2.09, 34.99], [1.42, 4.78, 34.82], [2.77, 0.75, 32.76], [2.73, 3.5, 32.58], [3.91, 2.18, 32.31], [3.97, 2.13, 30.64], [0.15, 8.78, 50.68], [0.21, 8.72, 49.02], [1.46, 7.49, 48.72], [1.41, 10.2, 48.52], [2.75, 6.18, 46.58], [2.72, 8.9, 46.39], [3.92, 7.63, 46.1], [3.98, 7.57, 44.43], [1.34, 7.58, 43.82], [1.29, 7.63, 42.15], [2.67, 6.15, 41.86], [2.73, 8.81, 41.65], [1.42, 7.46, 39.75], [1.49, 10.12, 39.55], [2.85, 8.62, 39.26], [2.79, 8.68, 37.58], [0.15, 8.68, 36.98], [0.2, 8.63, 35.32], [1.49, 7.43, 34.99], [1.43, 10.13, 34.81], [2.76, 6.12, 32.77], [2.76, 8.83, 32.65], [3.92, 7.53, 32.28], [3.96, 7.52, 30.61]], "relaxed_positions_A": [[3.97, 7.32, 6.92], [1.33, 10.52, 7.82], [1.32, 7.03, 9.0], [3.97, 1.18, 9.43], [3.96, 4.56, 9.88], [3.97, 8.87, 11.11], [1.32, 1.84, 11.72], [1.32, 6.1, 12.6], [1.32, 9.42, 13.53], [3.96, 4.07, 13.56], [3.96, 0.75, 14.5], [3.96, 7.14, 15.53], [1.32, 3.55, 16.01], [1.32, 9.95, 17.05], [1.32, 6.63, 17.98], [3.96, 1.28, 18.01], [3.96, 4.6, 18.94], [3.96, 8.9, 19.98], [1.32, 1.8, 20.46], [1.32, 6.1, 21.49], [1.32, 9.42, 22.43], [3.96, 4.07, 22.46], [3.96, 0.75, 23.39], [3.96, 7.18, 24.32], [1.32, 3.56, 24.85], [1.32, 9.89, 26.1], [1.32, 6.53, 26.69], [3.96, 1.67, 26.87], [3.96, 5.05, 28.15], [1.31, 2.03, 28.87], [2.8, 0.76, 50.66], [2.85, 0.7, 49.0], [4.11, 10.17, 48.7], [4.06, 2.18, 48.5], [0.11, 8.86, 46.56], [0.08, 0.88, 46.37], [1.28, 10.31, 46.08], [1.34, 10.25, 44.41], [3.99, 10.25, 43.8], [3.94, 10.31, 42.13], [0.03, 8.83, 41.84], [0.09, 0.79, 41.63], [4.07, 10.14, 39.73], [4.14, 2.1, 39.53], [0.21, 0.6, 39.24], [0.16, 0.66, 37.56], [2.8, 0.66, 36.96], [2.86, 0.6, 35.3], [4.14, 10.1, 35.0], [4.09, 2.1, 34.78], [0.13, 8.77, 32.92], [0.11, 0.81, 32.61], [1.28, 10.19, 32.39], [1.35, 9.99, 30.74], [2.8, 6.11, 50.66], [2.85, 6.05, 49.0], [4.11, 4.82, 48.7], [4.06, 7.53, 48.5], [0.11, 3.51, 46.56], [0.08, 6.23, 46.37], [1.28, 4.96, 46.08], [1.34, 4.9, 44.41], [3.99, 4.91, 43.8], [3.94, 4.96, 42.13], [0.03, 3.48, 41.84], [0.09, 6.14, 41.63], [4.07, 4.79, 39.73], [4.14, 7.45, 39.53], [0.21, 5.95, 39.24], [0.16, 6.01, 37.56], [2.8, 6.01, 36.96], [2.86, 5.94, 35.3], [4.13, 4.74, 34.99], [4.08, 7.44, 34.82], [0.13, 3.44, 32.84], [0.1, 6.17, 32.7], [1.28, 4.88, 32.37], [1.35, 4.91, 30.7], [0.15, 3.43, 50.66], [0.21, 3.37, 49.0], [1.47, 2.15, 48.7], [1.42, 4.86, 48.5], [2.75, 0.83, 46.56], [2.72, 3.55, 46.37], [3.92, 2.28, 46.08], [3.99, 2.23, 44.41], [1.35, 2.23, 43.8], [1.29, 2.29, 42.13], [2.67, 0.81, 41.84], [2.73, 3.46, 41.63], [1.43, 2.12, 39.73], [1.5, 4.78, 39.53], [2.85, 3.28, 39.24], [2.8, 3.33, 37.56], [0.16, 3.33, 36.96], [0.22, 3.28, 35.3], [1.5, 2.09, 34.99], [1.42, 4.78, 34.8], [2.77, 0.76, 32.86], [2.74, 3.51, 32.66], [3.91, 2.2, 32.37], [3.95, 2.13, 30.71], [0.15, 8.78, 50.66], [0.21, 8.72, 49.0], [1.47, 7.5, 48.7], [1.42, 10.2, 48.5], [2.75, 6.18, 46.56], [2.72, 8.9, 46.37], [3.92, 7.63, 46.08], [3.99, 7.58, 44.41], [1.35, 7.58, 43.8], [1.29, 7.63, 42.13], [2.67, 6.16, 41.84], [2.73, 8.81, 41.63], [1.43, 7.46, 39.73], [1.5, 10.13, 39.53], [2.85, 8.63, 39.24], [2.8, 8.68, 37.56], [0.16, 8.68, 36.96], [0.22, 8.62, 35.3], [1.5, 7.43, 35.0], [1.43, 10.14, 34.8], [2.77, 6.11, 32.88], [2.76, 8.85, 32.74], [3.93, 7.55, 32.41], [3.99, 7.55, 30.73]], "largest_force_eV_per_A": 0.076}, "run_times": ["structure search with the learned potential PET-MAD and D3 (126 atoms): 379 s on 16 vCPUs (Intel Xeon).", "r²SCAN+rVV10 potentials and edges of a bulk crystal in our DFT code, 2 runs (12 to 16 atoms): 6 s each on 16 vCPUs (AMD EPYC).", "HSE06 band edges of a bulk crystal in our DFT code, 2 runs (12 to 16 atoms): 13 to 20 s each on 16 vCPUs (AMD EPYC, Intel Xeon).", "r²SCAN+rVV10 relaxation of a slab in our DFT code, 5 runs (30 to 126 atoms): 28 to 1,143 s each on 16 vCPUs (AMD EPYC, Intel Xeon).", "r²SCAN+rVV10 single point of a slab in our DFT code, 5 runs (30 to 126 atoms): 17 to 167 s each on 16 vCPUs (AMD EPYC, Intel Xeon)."]}